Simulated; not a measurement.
{"series": "Local modes of Al_Si–C_Si(-1) across hosts", "what_changes": "the host", "about": "These values are gathered from the members' own records, and the series may have further members that aren't given here. A pair of members is compared in the methods that have both. The methods disagree on it if two put it in opposite orders, each by more than any stated margin, and it's otherwise too close to tell if one is within that margin. Signs are counted likewise. A percentage is null where the mean size is within the margin. Agreement between methods doesn't show that they're right.", "quantities": [{"quantity": "the harmonic wavenumber of the highest local vibrational mode of the defect's light atoms and their neighbours, in cm⁻¹", "methods_and_checks": ["Plane-wave PAW DFT in VASP, by finite displacements, in cells of 64 to 224 sites. Each method relaxes the defect itself, on one fixed lattice. A mode counts as local only outside the host's phonon bands, so a defect with none may still vibrate faster than one whose mode lies in a gap between them. Another method's value is for the mode that is highest in r²SCAN, though it may not be that method's own highest. It's r²SCAN's value times their ratio, which may be from a smaller cell or fewer k-points. A small v is a vacancy. For modes of heavier atoms, r²SCAN passed a check against 45 measured lines in semiconductors, with none in an oxide. It found no mode for one. Its harmonic values of the rest were 2.0% off on average and 9% at worst, and its changes between defects in one host were 8% off, with the right sign in 269 of the 270 that were over 3%. HSE06 was about 2% off, and PBEsol and RPBE 3 to 4% too low."], "members": [{"member": "3C-SiC", "note": "In r²SCAN it lies in the gap between the host's phonon bands, from 644 to 743 cm⁻¹. It's mostly a motion of the atoms about the light ones.", "r²SCAN": 714.0, "HSE06": 717.0, "PBEsol": 701.0, "RPBE": 705.0}, {"member": "4H-SiC", "note": "In r²SCAN it lies in the gap between the host's phonon bands, from 627 to 740 cm⁻¹. It's mostly a motion of the atoms about the light ones.", "r²SCAN": 702.0, "HSE06": 726.0, "PBEsol": 712.0, "RPBE": 711.0}, {"member": "silicon", "note": "In r²SCAN it lies 22% above the host's phonon bands. The light atom with the largest share is C (81%), which is nearest to Si at 1.97 Å and Si at 1.97 Å.", "r²SCAN": 632.0, "HSE06": 652.0, "PBEsol": 642.0, "RPBE": 633.0}, {"member": "α-quartz SiO₂", "note": "In r²SCAN it lies 3% above the host's phonon bands, but so near them that the longest longitudinal optical waves, which the cell lacks, may reach it. The light atom with the largest share is C (41%), which is nearest to O at 1.32 Å and O at 1.41 Å.", "r²SCAN": 1268.0, "HSE06": 1301.0, "PBEsol": 1252.0, "RPBE": 1233.0}, {"member": "β-Si₃N₄", "note": "In r²SCAN it lies in the gap between the host's phonon bands, from 735 to 854 cm⁻¹. The light atom with the largest share is C (24%), which is nearest to N at 1.45 Å and N at 1.56 Å.", "r²SCAN": 804.0, "HSE06": 831.0, "PBEsol": 818.0, "RPBE": 816.0}], "agreement": {"margin": 10.0, "all methods": {"on_each_member's_sign": {"agree": 5, "disagree": 0}, "on_each_pair's_order": {"agree": 9, "disagree": 1}}, "HSE06 against r²SCAN": {"on_each_member's_sign": {"agree": 5, "disagree": 0}, "on_each_pair's_order": {"agree": 9, "disagree": 0, "too_close_to_tell": 1}, "mean_difference": 21.4, "mean_absolute_difference_as_percent_of_the_mean_size": 2.6, "mean_absolute_difference_in_changes_between_members_as_percent_of_their_mean_size": 4.9}, "PBEsol against r²SCAN": {"on_each_member's_sign": {"agree": 5, "disagree": 0}, "on_each_pair's_order": {"agree": 9, "disagree": 1}, "mean_difference": 1.0, "mean_absolute_difference_as_percent_of_the_mean_size": 1.5, "mean_absolute_difference_in_changes_between_members_as_percent_of_their_mean_size": 6.0}, "RPBE against r²SCAN": {"on_each_member's_sign": {"agree": 5, "disagree": 0}, "on_each_pair's_order": {"agree": 9, "disagree": 0, "too_close_to_tell": 1}, "mean_difference": -4.4, "mean_absolute_difference_as_percent_of_the_mean_size": 1.6, "mean_absolute_difference_in_changes_between_members_as_percent_of_their_mean_size": 8.2}}}]}